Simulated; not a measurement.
{"material": "P6₃/mmc MoS₂(0001) on Pnma PbBr₂(001)", "family": "junctions of semiconductors and insulators", "design": {"substrate": "PbBr2", "film": "MoS2", "fit": 1}, "method": "One abrupt interface between two stoichiometric slabs in vacuum, at 0 K, with the film strained to the substrate. Indices are on the axes of each space group's standard setting. Each crystal was relaxed beforehand in r²SCAN+rVV10 in VASP. The learned potential PET-MAD ranked its faces and endings, and with D3 chose the arrangement, and but for magnetic metals and some other magnets set the film's thinning and inner displacements and each slab's far face, which DFT holds as they are. r²SCAN+rVV10 in our DFT code (PAW, 480 eV, dipole correction) relaxed up to 6 Å on each side of the interface, and the same atoms of each slab alone, for up to three pairs of endings. The values are those of the pair with the highest work of separation less the cost of its two cuts, which is the potential's less what the bare slabs gain in DFT. Band edges are those of the unstrained bulk crystals in HSE06, plus any spin–orbit shift, lined up by the atoms' potentials in each slab's middle, and followed to the interface along any field there. The spin–orbit shifts of PbBr₂ are HSE06's own, on that build. They're how far the whole zone's edges move, against the mean potential, when the coupling is turned on. The spin–orbit shifts of MoS₂ are from r²SCAN in VASP.", "check_against_measurements": {"summary": "The valence offsets were compared with published measurements on 103 pairs, whatever face was measured, and the conduction offsets on 40, many of them derived from measured gaps. They were 0.91 and 0.93 eV off (root mean square). Half of the valence offsets were within 0.38 eV, but 19 missed by over 1 eV, and the worst by 3.9 eV. Sorted afterwards, those with a face that is said to be made neutral by a partly filled plane, or with a warning of a field, did no better than predicting no change, and those with a gap of over 6 eV were about 1.2 eV off. The work and the dipole are unchecked. About a fifth of the library was added after this comparison: most of its magnets, ordered alloys and semimetals, every crystal of over 24 atoms, and those with Pr, Nd or a noble gas.", "properties": {"valence offset": {"bar": "missed, with a mean error in a change of 0.92 eV, against a bar of 0.35 and 1.76 for predicting no change", "least_change_taken_as_resolved": "0.95 eV"}, "conduction offset": {"bar": "missed, with a mean error in a change of 0.70 eV, against a bar of 0.35 and 1.42 for predicting no change", "least_change_taken_as_resolved": "0.95 eV"}}}, "warnings": ["Nothing tests how far the two crystals would react in time, or whether this interface could be grown. Other faces, endings or oxygen contents can give very different values."], "caution": "Some of these results are doubtful; see the notes after them.", "substrate": {"formula": "PbBr2", "space_group": "Pnma", "lattice_lengths_A": [8.011, 4.732, 9.574], "face": "(001)", "cells_in_the_ending": 1, "outer_planes_before_relaxing": "Br, PbBr at 0.7 Å, PbBr at 2.4 Å", "on_the_relaxed_bare_face": "each element's outermost atom lies at a depth of 0.0 Å for Br and 0.9 Å for Pb", "hse06_gap_eV": 3.39, "r2scan_rvv10_gap_without_spin_orbit_coupling_eV": 3.55, "spin_orbit_coupling_included": true, "bare_ionisation_energy_eV": 6.88, "bare_electron_affinity_eV": 3.49}, "film": {"formula": "MoS2", "space_group": "P6_3/mmc", "lattice_lengths_A": [3.175, 3.175, 12.402], "face": "(0001)", "cells_in_the_ending": 1, "outer_planes_before_relaxing": "S, Mo at 1.6 Å", "on_the_relaxed_bare_face": "each element's outermost atom lies at a depth of 0.0 Å for S and 1.6 Å for Mo", "note": "The lattice lengths are the unstrained crystal's, and the bare levels the strained film's.", "hse06_gap_eV": 1.45, "r2scan_rvv10_gap_without_spin_orbit_coupling_eV": 1.01, "spin_orbit_coupling_included": true, "bare_ionisation_energy_eV": 5.64, "bare_electron_affinity_eV": 4.2}, "fit": "9 cells of MoS₂(0001) on 2 of PbBr₂(001), with [11-20] along [1-10], in 75.8 Å² and 156 atoms; the film is strained by −0.6% and −2.9% in the plane and +1.4% along its normal", "values": {"valence_offset_eV": 1.3, "conduction_offset_eV": -0.65, "work_of_separation_J_per_m2": 0.26, "shortest_distance_across_A": 3.33, "interface_dipole_eV": 0.05, "alignment": "straddling (type I), with the lower conduction edge in MoS₂ and the higher valence edge in MoS₂"}, "standard_errors": {}, "definitions": {"valence_offset_eV": "The film's valence edge less the substrate's.", "conduction_offset_eV": "The film's conduction edge less the substrate's.", "work_of_separation_J_per_m2": "The energy to part the interface into two relaxed slabs, with the film still strained.", "shortest_distance_across_A": "The shortest distance between an atom of the substrate and one of the film.", "interface_dipole_eV": "How far joining raises the film's levels against the substrate's, from where a common vacuum level puts them."}, "search": ["the learned potential PET-MAD, with D3's dispersion, relaxed 32 placings, and has a work of separation of 0.27 J/m² for this one", "PbBr₂ ends, before relaxing and in one cell of its face, in Br, PbBr at 0.7 Å, PbBr at 2.4 Å", "MoS₂ ends, before relaxing and in one cell of its face, in S, Mo at 1.6 Å"], "other_endings": [], "bonding": "shortest distance across 3.33 Å (S–Br, the film's atom first); contacts within 1.17 times their covalent radii and 0.7 Å of both atoms' shortest: none", "structure": {"cell_A": [[4.732, 8.011, 0.0], [-4.732, 8.011, 0.0], [0.0, 0.0, 56.0]], "symbols": "Br Pb Br Br Pb Br Br Pb Br Br Pb Br Br Pb Br Br Pb Br Br Pb Br Br Pb Br Br Pb Br Br Pb Br Br Pb Br Br Pb Br Br Pb Br Br Pb Br Br Pb Br Br Pb Br S Mo S S Mo S S Mo S S Mo S S Mo S S Mo S S Mo S S Mo S S Mo S S Mo S S Mo S S Mo S S Mo S S Mo S S Mo S S Mo S S Mo S S Mo S S Mo S S Mo S S Mo S S Mo S S Mo S S Mo S S Mo S S Mo S S Mo S S Mo S S Mo S S Mo S S Mo S S Mo S S Mo S S Mo S S Mo S S Mo S", "substrate_atoms": 48, "positions_from_the_learned_potential_A": [[-1.18, 7.85, 6.83], [1.19, 6.07, 7.77], [1.18, 2.74, 7.48], [-1.18, 12.98, 9.25], [-1.19, 9.82, 9.08], [1.18, 7.79, 10.04], [1.18, 3.86, 11.72], [-1.18, 13.89, 12.41], [-1.18, 9.15, 12.53], [1.18, 6.87, 14.03], [1.18, 2.13, 14.15], [-1.18, 12.16, 14.83], [-1.18, 8.15, 16.51], [1.18, 6.14, 17.19], [1.18, 2.87, 17.32], [-1.18, 13.16, 18.82], [-1.18, 9.89, 18.94], [1.18, 7.88, 19.57], [1.19, 3.68, 21.28], [-1.17, 13.77, 22.15], [-1.18, 8.9, 22.09], [1.2, 6.67, 23.8], [-3.55, 9.98, 23.61], [-1.17, 11.8, 24.34], [3.55, 7.85, 6.83], [-3.54, 6.07, 7.77], [1.18, 10.75, 7.48], [-1.18, 4.97, 9.25], [3.54, 9.82, 9.08], [-3.55, 7.79, 10.04], [1.18, 11.87, 11.72], [-1.18, 5.88, 12.41], [3.55, 9.15, 12.53], [-3.55, 6.87, 14.03], [1.18, 10.14, 14.15], [-1.18, 4.15, 14.83], [3.55, 8.15, 16.51], [-3.55, 6.14, 17.19], [1.18, 10.88, 17.32], [-1.18, 5.14, 18.82], [3.55, 9.89, 18.94], [-3.54, 7.88, 19.58], [1.19, 11.69, 21.29], [-1.19, 5.76, 22.14], [3.56, 8.9, 22.09], [-3.55, 6.67, 23.81], [1.19, 9.95, 23.62], [-1.18, 3.84, 24.34], [2.34, 9.74, 49.17], [2.34, 7.96, 47.6], [2.34, 9.74, 46.02], [2.33, 7.95, 42.97], [2.33, 9.74, 41.4], [2.33, 7.95, 39.83], [2.33, 9.73, 36.69], [2.33, 7.95, 35.12], [2.34, 9.73, 33.55], [2.33, 7.94, 30.51], [2.33, 9.72, 28.94], [2.34, 7.94, 27.36], [3.91, 7.07, 49.17], [-0.82, 13.3, 47.6], [3.91, 7.07, 46.02], [-0.82, 13.29, 42.97], [3.91, 7.07, 41.4], [-0.82, 13.3, 39.83], [3.91, 7.06, 36.69], [-0.82, 13.29, 35.12], [3.91, 7.06, 33.55], [-0.82, 13.28, 30.51], [3.91, 7.06, 28.94], [-0.82, 13.3, 27.38], [0.76, 12.41, 49.17], [0.76, 10.63, 47.6], [0.76, 12.41, 46.02], [0.76, 10.62, 42.97], [0.76, 12.41, 41.4], [0.76, 10.62, 39.83], [0.76, 12.4, 36.69], [0.76, 10.62, 35.12], [0.76, 12.4, 33.55], [0.75, 10.61, 30.51], [0.76, 12.4, 28.94], [0.76, 10.61, 27.36], [-0.82, 4.4, 49.17], [-0.82, 2.62, 47.6], [-0.82, 4.4, 46.02], [-0.82, 2.61, 42.97], [-0.82, 4.4, 41.4], [-0.82, 2.61, 39.83], [-0.82, 4.39, 36.69], [-0.82, 2.61, 35.12], [-0.82, 4.39, 33.55], [-0.83, 2.6, 30.52], [-0.82, 4.39, 28.94], [-0.82, 2.58, 27.39], [0.76, 1.73, 49.17], [-3.97, 7.96, 47.6], [0.76, 1.73, 46.02], [-3.97, 7.95, 42.97], [0.76, 1.73, 41.4], [-3.98, 7.95, 39.83], [0.76, 1.72, 36.69], [-3.97, 7.95, 35.12], [0.76, 1.72, 33.55], [-3.97, 7.93, 30.52], [0.76, 1.71, 28.96], [-3.98, 7.95, 27.37], [-2.4, 7.07, 49.17], [-2.4, 5.29, 47.6], [-2.4, 7.07, 46.02], [-2.4, 5.28, 42.97], [-2.4, 7.07, 41.4], [-2.4, 5.28, 39.83], [-2.4, 7.06, 36.69], [-2.4, 5.28, 35.12], [-2.4, 7.06, 33.55], [-2.4, 5.27, 30.51], [-2.4, 7.06, 28.93], [-2.4, 5.28, 27.37], [0.76, 7.07, 49.17], [0.76, 5.29, 47.6], [0.76, 7.07, 46.02], [0.76, 5.28, 42.97], [0.76, 7.07, 41.4], [0.76, 5.28, 39.83], [0.76, 7.06, 36.69], [0.76, 5.28, 35.12], [0.76, 7.06, 33.55], [0.76, 5.27, 30.51], [0.75, 7.05, 28.93], [0.76, 5.27, 27.36], [2.34, 4.4, 49.17], [-2.4, 10.63, 47.6], [2.34, 4.4, 46.02], [-2.4, 10.62, 42.97], [2.33, 4.4, 41.4], [-2.4, 10.62, 39.83], [2.33, 4.39, 36.69], [-2.4, 10.62, 35.12], [2.34, 4.39, 33.55], [-2.39, 10.61, 30.51], [2.33, 4.39, 28.94], [-2.41, 10.6, 27.37], [-0.82, 9.74, 49.17], [-0.82, 7.96, 47.6], [-0.82, 9.74, 46.02], [-0.82, 7.95, 42.97], [-0.82, 9.74, 41.4], [-0.82, 7.95, 39.83], [-0.82, 9.73, 36.69], [-0.82, 7.95, 35.12], [-0.82, 9.73, 33.55], [-0.82, 7.94, 30.5], [-0.82, 9.73, 28.93], [-0.82, 7.94, 27.35]], "relaxed_positions_A": [[-1.18, 7.85, 6.83], [1.19, 6.07, 7.77], [1.18, 2.74, 7.48], [-1.18, 12.98, 9.25], [-1.19, 9.82, 9.08], [1.18, 7.79, 10.04], [1.18, 3.86, 11.72], [-1.18, 13.89, 12.41], [-1.18, 9.15, 12.53], [1.18, 6.87, 14.03], [1.18, 2.13, 14.15], [-1.18, 12.16, 14.83], [-1.18, 8.15, 16.51], [1.18, 6.14, 17.19], [1.18, 2.87, 17.32], [-1.18, 13.16, 18.82], [-1.18, 9.89, 18.94], [1.18, 7.87, 19.59], [1.19, 3.68, 21.27], [-1.17, 13.78, 22.13], [-1.18, 8.92, 22.09], [1.19, 6.69, 23.78], [-3.55, 9.99, 23.59], [-1.17, 11.81, 24.34], [3.55, 7.85, 6.83], [-3.54, 6.07, 7.77], [1.18, 10.75, 7.48], [-1.18, 4.97, 9.25], [3.54, 9.82, 9.08], [-3.55, 7.79, 10.04], [1.18, 11.87, 11.72], [-1.18, 5.88, 12.41], [3.55, 9.15, 12.53], [-3.55, 6.87, 14.03], [1.18, 10.14, 14.15], [-1.18, 4.15, 14.83], [3.55, 8.15, 16.51], [-3.55, 6.14, 17.19], [1.18, 10.88, 17.32], [-1.18, 5.14, 18.82], [3.55, 9.89, 18.94], [-3.55, 7.87, 19.59], [1.19, 11.69, 21.26], [-1.18, 5.78, 22.11], [3.56, 8.92, 22.08], [-3.55, 6.68, 23.79], [1.19, 9.98, 23.58], [-1.18, 3.85, 24.33], [2.33, 9.73, 49.24], [2.33, 7.95, 47.67], [2.33, 9.73, 46.1], [2.33, 7.94, 43.05], [2.33, 9.73, 41.48], [2.33, 7.94, 39.91], [2.33, 9.72, 36.77], [2.33, 7.94, 35.2], [2.33, 9.72, 33.63], [2.32, 7.94, 30.51], [2.33, 9.73, 28.94], [2.34, 7.94, 27.36], [3.91, 7.06, 49.24], [-0.82, 13.29, 47.67], [3.91, 7.06, 46.1], [-0.82, 13.28, 43.05], [3.91, 7.06, 41.48], [-0.82, 13.28, 39.91], [3.91, 7.05, 36.77], [-0.82, 13.28, 35.2], [3.91, 7.05, 33.63], [-0.82, 13.28, 30.51], [3.91, 7.06, 28.94], [-0.82, 13.3, 27.37], [0.76, 12.4, 49.24], [0.76, 10.62, 47.67], [0.76, 12.4, 46.1], [0.76, 10.61, 43.05], [0.75, 12.4, 41.48], [0.75, 10.61, 39.91], [0.76, 12.39, 36.77], [0.76, 10.61, 35.2], [0.76, 12.39, 33.63], [0.75, 10.61, 30.5], [0.75, 12.4, 28.93], [0.76, 10.61, 27.35], [-0.82, 4.39, 49.24], [-0.82, 2.61, 47.67], [-0.82, 4.39, 46.1], [-0.82, 2.6, 43.05], [-0.82, 4.39, 41.48], [-0.82, 2.6, 39.91], [-0.82, 4.38, 36.77], [-0.82, 2.59, 35.2], [-0.82, 4.38, 33.63], [-0.83, 2.6, 30.52], [-0.82, 4.38, 28.93], [-0.81, 2.58, 27.38], [0.76, 1.72, 49.24], [-3.97, 7.95, 47.67], [0.76, 1.72, 46.1], [-3.98, 7.94, 43.05], [0.75, 1.72, 41.48], [-3.98, 7.94, 39.91], [0.76, 1.71, 36.77], [-3.98, 7.94, 35.2], [0.76, 1.71, 33.63], [-3.97, 7.93, 30.52], [0.76, 1.71, 28.96], [-3.98, 7.95, 27.37], [-2.4, 7.06, 49.24], [-2.4, 5.28, 47.67], [-2.4, 7.06, 46.1], [-2.4, 5.27, 43.05], [-2.4, 7.06, 41.48], [-2.4, 5.27, 39.91], [-2.4, 7.05, 36.77], [-2.4, 5.26, 35.2], [-2.4, 7.05, 33.63], [-2.4, 5.27, 30.5], [-2.4, 7.06, 28.93], [-2.4, 5.27, 27.36], [0.76, 7.06, 49.24], [0.76, 5.28, 47.67], [0.76, 7.06, 46.1], [0.76, 5.27, 43.05], [0.75, 7.06, 41.48], [0.75, 5.27, 39.91], [0.76, 7.05, 36.77], [0.76, 5.26, 35.2], [0.76, 7.05, 33.63], [0.76, 5.27, 30.5], [0.76, 7.06, 28.92], [0.75, 5.26, 27.35], [2.33, 4.39, 49.24], [-2.4, 10.62, 47.67], [2.33, 4.39, 46.1], [-2.4, 10.61, 43.05], [2.33, 4.39, 41.48], [-2.4, 10.61, 39.91], [2.33, 4.38, 36.77], [-2.4, 10.61, 35.2], [2.33, 4.38, 33.63], [-2.39, 10.61, 30.51], [2.33, 4.39, 28.93], [-2.41, 10.6, 27.37], [-0.82, 9.73, 49.24], [-0.82, 7.95, 47.67], [-0.82, 9.73, 46.1], [-0.82, 7.94, 43.05], [-0.82, 9.73, 41.48], [-0.82, 7.94, 39.91], [-0.82, 9.72, 36.77], [-0.82, 7.94, 35.2], [-0.82, 9.72, 33.63], [-0.82, 7.94, 30.5], [-0.82, 9.73, 28.92], [-0.82, 7.94, 27.34]], "largest_force_eV_per_A": 0.043}, "notes_on_the_results": {"warnings": ["The comparison with measurements had no search of the whole zone, and took every spin–orbit shift from r²SCAN, so it doesn't test how the edges of PbBr₂ are found here."]}, "run_times": ["structure search with the learned potential PET-MAD and D3 (156 atoms): 166 s on 16 vCPUs (Intel Xeon).", "r²SCAN+rVV10 potentials and edges of a bulk crystal in our DFT code, 2 runs (6 to 12 atoms): 5 s each on 16 vCPUs (AMD EPYC, Intel Xeon).", "HSE06 band edges of a bulk crystal in our DFT code, 2 runs (6 to 12 atoms): 6 to 11 s each on 16 vCPUs (AMD EPYC).", "r²SCAN+rVV10 relaxation of a slab in our DFT code, 3 runs (48 to 156 atoms): 15 to 138 s each on 16 vCPUs (AMD EPYC).", "r²SCAN+rVV10 single point of a slab in our DFT code (156 atoms): 105 s on 60 vCPUs (AMD EPYC).", "r²SCAN+rVV10 single point of a slab in our DFT code, 2 runs (48 to 108 atoms): 22 to 208 s each on 16 vCPUs (AMD EPYC, Intel Xeon).", "HSE06 band edges of PbBr₂, at listed points and over the zone, in our DFT code (12 atoms): 16 s on 16 vCPUs (AMD EPYC).", "HSE06 band edges of PbBr₂ over the zone, without and with spin–orbit coupling, each started from r²SCAN, in our DFT code (12 atoms): 86 s on 16 vCPUs (Intel Xeon).", "HSE06 band edges of MoS₂, at listed points and over the zone, in our DFT code (6 atoms): 10 s on 16 vCPUs (AMD EPYC)."]}